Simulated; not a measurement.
{"reaction": "SiH3N(CH3)2 + BCl3 → SiH2ClN(CH3)2 + BHCl2", "what": "Exchange of ligands in the gas: H on Si changes places with Cl on the B of BCl3.", "about": "One reaction of two uncharged molecules in the gas. The first is a precursor for atomic layer or chemical vapour deposition, a fragment of one or the product of its earlier exchanges, and the other a co-reactant, etchant, by-product or radical that it may meet. Such reactions run where doses overlap, and are only analogues of those on a surface. The reaction was listed by rule, so the same pair may react faster in another way, and its molecules may never have been made. Each is taken as a monomer, though some, such as BH3 and many of Al's, dimerise. Formulas show which atoms are joined, and no multiple bonds.", "method": {"program": "PySCF 2.15.1, in Gaussian basis sets with density fitting. Elements beyond Kr have scalar-relativistic core potentials, and lighter ones no relativity.", "search": "The learned potential OrbMol-v2 searched each molecule's shapes, conformers and spins. It sought the path from random guesses with the bonds half made, and by drawing the free molecules together, and followed each saddle down on both sides. Isomers of one complex are taken to interconvert freely.", "structures": "The lowest few forms of each molecule and the lowest path's saddles were relaxed in ωB97X-D3(BJ), in def2-TZVP with def2-SVP on C and H. So were that path's intermediates, and the reactants' complex and the deepest one where the potential binds them by over 34 kJ/mol, in one whole spin. That functional also gave the harmonic vibrations (by finite differences), the dipoles, the Mayer bond orders and the Hirshfeld charges, whose free atoms are spherical, spin-restricted Hartree–Fock ones.", "energies": "Single points on those structures in def2-TZVPD, with no counterpoise correction. ωB97M-V is the main method, and each molecule has the spin that is lowest in it. Open shells are unrestricted, and so is a singlet saddle, pair's complex or molecule with a partly filled d shell, where ωB97X-D3(BJ) finds that lower. Those states were tested for stability only in that functional, from which the others start. The d⁰ molecules of Cr, Ru and Os were tested too, unless a doubt says otherwise, but are taken as open shells only where all four functionals prefer that by 8 kJ/mol or more, since exact exchange favours it. Other singlet molecules are restricted and untested. r²SCAN has no exact exchange, and usually puts barriers too low. Spin–orbit coupling is left out, but for the levels of free O, OH and halogen atoms, which are from separate first-order PBE0 runs in our DFT code.", "CCSD(T)": "On restricted Hartree–Fock orbitals with a frozen core, in def2-TZVPP, plus MP2's change on going to def2-QZVPP. It isn't extrapolated to a complete basis. Transition metals' outer s and p shells, and the d shells of Ga to Br and In to I, are correlated in these valence bases with no counterpoise correction, which overbinds their saddles and complexes (by up to 26 kJ/mol, or 39%, in a few tests in MP2).", "thermal_terms": "Ideal gases at 1 bar, of rigid rotors with unscaled harmonic vibrations, each in one conformer. The entropy of modes under about 100 cm⁻¹ is damped by Grimme's formula. All the methods share these terms.", "rates": "Transition-state theory from the free reactants over each saddle, with Eckart's tunnelling. That is in series with their meeting, as hard spheres 5 Å across, and with the products' parting, by detailed balance with such a meeting (or for a single product, with its falling apart at kT/h). They're forward rates, in the limit of high pressure, with any complex in a steady state. An error of 10 kJ/mol changes one eightfold at 300 °C. The shared entropies' error can be tenfold too, and isn't in the spread."}, "known_errors": ["Against measurements on small molecules, ωB97M-V missed three of our five marks. Its reaction enthalpies are off by 7 kJ/mol on average (8%) in 27 cases with no transition metal, which passed, and by 20 (24%) in 14 with one, which missed. Its 16 rates of abstraction are off threefold on average, which passed. Its 12 other rates are off twentyfold, and their changes between like cases by 106%, which missed. The worst are its only two of transition metals: Ti(NMe2)4 with NH3 is ten million times too slow, for no known reason, and Fe(CO)4 with H2, which changes spin, 20,000 times too fast. Its 20 activation energies are off by 7 kJ/mol (42%), which missed. In that order CCSD(T), which lacks that Ti case, is off by 6%, 16%, elevenfold, eightfold and 21%. Four more cases have no calculated rate. Nearly all the rates are of silanes and germanes, and none is of Mo, W, Ru, Rh or Ir, nor of an exchange between centres, a silylation, an addition to an oxo or a transfer of O.", "In 47 random cases with a rate, most of them small, a separate search from other random starts gave one over ten times higher in 1 (2%), by 300,000 times, and over ten times lower in 2.", "DFT refines only the potential's lowest saddle for a stage, unless that fails. "], "molecules": {"SiH3N(CH3)2": {"spin": "singlet", "reacting_bonds": ["Si–H 1.49 Å, order 0.95"], "charges_e": ["Si +0.34"], "dipole_D": 1.06, "symmetry_number": 1}, "BCl3": {"spin": "singlet", "reacting_bonds": ["B–Cl 1.74 Å, order 1.33"], "charges_e": ["B +0.16"], "dipole_D": 0.0, "symmetry_number": 6}, "SiH2ClN(CH3)2": {"spin": "singlet", "reacting_bonds": ["Si–Cl 2.07 Å, order 1.11"], "charges_e": ["Si +0.36"], "dipole_D": 2.21, "symmetry_number": 1}, "BHCl2": {"spin": "singlet", "reacting_bonds": ["B–H 1.19 Å, order 0.98"], "charges_e": ["B +0.16"], "dipole_D": 0.52, "symmetry_number": 2}}, "reaction_enthalpy_at_298_K_kJ_mol": {"ωB97M-V": -40.8, "PW6B95-D3(BJ)": -40.3, "PBE0-D3(BJ)": -38.4, "r²SCAN-D4": -38.2, "CCSD(T)": -41.8, "range": "3.6 kJ/mol, 9% of their mean size", "signs": "agree"}, "of_which_zero_point_kJ_mol": 4.8, "reaction_entropy_at_298_K_J_mol_K": 4.4, "ωB97M-V_reaction_free_energy_at_1_bar_kJ_mol": {"100 °C": -42.1, "200 °C": -42.0, "300 °C": -41.8, "400 °C": -41.5}, "paths": [{"whole_spin": "singlet", "tries": 176, "path": "The lowest found. A lower one may exist.", "stages": [{"saddle_between": "the reactants' complex and the products' complex, by descents on the potential, whose saddle is like this one", "imaginary_mode_cm-1": "163i", "enthalpy_over_the_free_reactants_at_298_K_kJ_mol": {"ωB97M-V": 39.5, "PW6B95-D3(BJ)": 34.1, "PBE0-D3(BJ)": 28.9, "r²SCAN-D4": 34.7, "CCSD(T)": 46.1, "range": "17.2 kJ/mol, 47% of their mean size", "signs": "agree"}, "of_which_zero_point_kJ_mol": 10.5, "entropy_at_298_K_J_mol_K": -178.4, "parting": ["Si–H 1.81 Å, order 0.35", "B–Cl 1.90 Å, order 0.90"], "forming": ["Si–Cl 2.50 Å, order 0.44", "B–H 1.26 Å, order 0.59"], "other_bonds_between_the_two": ["Si–B 2.52 Å, order 0.14"], "charge_on_the_first_reactants_atoms_e": 0.25, "structure_Å": "C 0.00 0.00 0.00; H 0.41 0.83 -0.60; H 0.79 -0.75 0.16; H -0.80 -0.48 -0.58; N -0.51 0.47 1.28; C 0.51 1.02 2.15; H 0.06 1.42 3.07; H 1.06 1.85 1.66; H 1.24 0.24 2.44; Si -2.15 0.85 1.46; H -2.28 1.25 2.87; H -2.07 1.53 -0.22; H -3.05 -0.19 0.94; Cl -1.14 3.77 0.38; B -2.49 2.71 -0.21; Cl -3.87 2.62 1.08; Cl -3.11 3.04 -1.86"}], "lowest_complexes_found": [{"what": "the reactants' complex", "enthalpy_over_the_free_reactants_at_298_K_kJ_mol": {"ωB97M-V": -106.3, "PW6B95-D3(BJ)": -97.1, "PBE0-D3(BJ)": -102.4, "r²SCAN-D4": -94.4, "range": "11.9 kJ/mol, 12% of their mean size", "signs": "agree"}, "entropy_at_298_K_J_mol_K": -192.3, "parting": ["Si–H 1.47 Å, order 0.97", "B–Cl 1.85 Å, order 1.09"], "forming": ["Si–Cl 3.07 Å, order 0.09", "B–H 3.06 Å, order 0.00"], "other_bonds_between_the_two": ["N–B 1.62 Å, order 0.81"], "charge_on_the_first_reactants_atoms_e": 0.34}]}], "rates": {"°C": [100, 200, 300, 400], "log10_rate_constant_cm3_per_molecule_and_s": {"ωB97M-V": [-21.3, -20.1, -19.2, -18.6], "PW6B95-D3(BJ)": [-20.6, -19.5, -18.7, -18.2], "PBE0-D3(BJ)": [-19.9, -18.9, -18.2, -17.8], "r²SCAN-D4": [-20.7, -19.5, -18.8, -18.2], "CCSD(T)": [-22.3, -20.8, -19.8, -19.1], "range": [2.4, 1.9, 1.6, 1.3]}, "ωB97M-V_log10_chance_per_collision": [-11.9, -10.6, -9.8, -9.2], "ωB97M-V_limited_at_300_°C_by": "a saddle", "ωB97M-V_tunnelling_factor_at_the_highest_saddle": [1.0, 1.0, 1.0, 1.0]}, "run_times": ["search over shapes, conformers and spins, with the learned potential OrbMol-v2, 4 runs (4 to 13 atoms): 9 to 32 s each on 4 vCPUs (AMD EPYC).", "ωB97X-D3(BJ) relaxations and vibrations, and single points in four functionals, in PySCF, 3 runs (4 to 13 atoms): 44 to 245 s each on 4 vCPUs (AMD EPYC).", "ωB97X-D3(BJ) relaxations and vibrations, and single points in four functionals, in PySCF (13 atoms): 227 s on 8 vCPUs (Intel Xeon).", "search for a reaction's path, with the learned potential OrbMol-v2, 2 runs (17 atoms): 456 to 516 s each on 16 vCPUs (AMD EPYC, Intel Xeon).", "ωB97X-D3(BJ) saddle search and vibrations, and single points in four functionals, in PySCF (17 atoms): 1,335 s on 8 vCPUs (AMD EPYC).", "ωB97X-D3(BJ) relaxation of a complex, its vibrations, and single points in four functionals, in PySCF (17 atoms): 1,538 s on 8 vCPUs (AMD EPYC).", "CCSD(T) in a triple-zeta basis, and MP2 in that and a quadruple-zeta one, in PySCF (17 atoms): 2,427 s on 32 vCPUs (AMD EPYC).", "CCSD(T) in a triple-zeta basis, and MP2 in that and a quadruple-zeta one, in PySCF, 2 runs (13 atoms): 349 to 1,126 s each on 8 vCPUs (AMD EPYC).", "CCSD(T) in a triple-zeta basis, and MP2 in that and a quadruple-zeta one, in PySCF, 2 runs (4 atoms): 35 to 63 s each on 4 vCPUs (AMD EPYC)."]}